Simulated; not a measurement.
{"formula": "Ni5SiS2", "space_group": "I4/mmm", "property": "magnetic ground state among collinear orders", "method": {"name": "r²SCAN+rVV10", "program": "dft", "known_error": "On metals of V to Ni other than oxides and halides in our tests, it told rightly whether a magnet has a net moment or is an antiferromagnet in 82 of 96, made strong magnets' net moments 14% too large on average, and gave moments to 13 of 22 that have no magnetic order. Its competing phases and elements may have used any of our builds. Put on one zero, their energies agreed within 0.13 meV per atom in nine of ten, but about one magnetic run in fifty ended in another state."}, "notes": ["The moments are spins alone, and a site's is that within a sphere whose radius is about 0.4 of its atom's shortest bond.", "A label such as Ni2 counts that element's sites, in the structure's order.", "Plain r²SCAN's moments in the antiferromagnetic metals that we tested were about right where the measured ones are large, but 1 to 2 μB too high where those are about 2 μB or less. Plain r²SCAN also gives moments, small or large, to many metals that have no magnetic order."], "caution": "Some of these results are doubtful; see the notes after them.", "structure": {"cell": {"a": 3.501, "c": 17.006}, "sites": [["Ni", "2a", 0, 0, 0], ["Ni", "8g", 0, 0.5, 0.1002], ["Si", "2b", 0, 0, 0.5], ["S", "4e", 0, 0, 0.1779]], "relaxed_in": "r²SCAN+rVV10", "starting_structure": "a guess, made by putting other elements into a known structure and scaling its cell"}, "values": {"magnetic_order": "antiferromagnetic", "kind_of_order_is_decided_in_this_method": false, "net_moment_μB_per_formula_unit": 0.0, "site_moments_μB": {"Ni2": [0.27, -0.27], "S": [0.05, -0.05]}, "list_of_orders": [{"order": "the ground state's order (spins opposed in all of the Ni2–Ni2 pairs at 3.40 Å and all at 5.11 Å)", "energy_meV_per_magnetic_atom": -4.1}, {"order": "spins opposed in all of the Ni2–Ni2 pairs at 3.40 Å and none at 5.11 Å", "energy_meV_per_magnetic_atom": -2.5}, {"order": "spins opposed in none of the Ni2–Ni2 pairs at 3.40 Å and all at 5.11 Å", "energy_meV_per_magnetic_atom": -0.3}, {"order": "parallel spins", "energy_meV_per_magnetic_atom": 0}]}, "ground_state": {"method": "r²SCAN+rVV10", "program": "dft", "energy_above_hull_meV_per_atom": 7}, "notes_on_the_results": {"notes": ["By their coarse meshes of k-points, the list's energies can be several meV off.", "The magnetic order is undecided, since the lowest states are too close to rank with confidence. One of them has a net moment of 1.0 μB per formula unit, and the values are for another. Spins are parallel out to 2.48 Å, and opposed in all of the Ni2–Ni2 pairs at 3.41 Å and in none at 3.50 Å. The spins form alternating (001) layers, 3.4 to 5.1 Å apart. DFT often gives a metal weak moments that the real one lacks, so this one's may not be real.", "This is the lowest state found from 14 collinear starts. The list's distances and energies, per magnetic atom, are from rougher runs with fewer k-points, on the structure relaxed from parallel spins. With the two compared states relaxed and with the full k-points, this state lies 3.6 meV per magnetic atom below parallel spins. The list leaves out the state without moments, which lies at +2.0. The atoms that count as magnetic here are 4/5 of the Ni."]}}